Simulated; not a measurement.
{"formula": "Y3Rh2Ir7", "space_group": "R-3m", "property": "orbital make-up of the electronic states", "method": {"name": "r²SCAN, with Löwdin's projections of the states", "program": "our DFT code", "known_error": "In our tests on 61 crystals, our DFT code and VASP agreed within 0.05 eV on a centre and 1 point on a share nine times in ten, but another choice of orbitals often changes a share by 10 to 60% of itself, and typically moves a centre by 0.1 eV, or by 0.3 for an early metal's d and 0.7 for a metal's p."}, "notes": ["Our DFT code projects the states on free atoms' orbitals, made orthogonal by Löwdin's method, and our own script averages over energy, so counts and shares are approximate.", "A shell's centre is the mean energy of the middle 80% of its filled states, over all its element's atoms, and its marks are the means around their 10% and 90% points. Its count includes its share of the bonds, so a formally empty shell has one too.", "Energies are from the Fermi level, and states are counted down to −12 eV, or −17 for Y 4d. A shell may have gaps between its marks, so its centre is a mean and needn't be a level. Weight in a distant band can pull a mark far out, and the centre too.", "Densities of states are of both spins, and are converged to about 5%, except beside narrow peaks and in dips. Those at the Fermi level are averaged over about 0.1 eV, so beside a steep edge they take in its tail.", "The rest of the states lies in shells that aren't named, such as most elements' outer s, or in no orbital, as between the atoms. Most metals' empty p shells aren't projected on, so their neighbours' counts and shares take in part of that weight.", "The d shell of Y is wide enough to take in part of the neighbours' states, so its weight in the filled states and at the Fermi level can be too high.", "These states are calculated without spin–orbit coupling, which would split Ir 5d."], "structure": {"cell": {"a": 5.259, "c": 26.166}, "sites": [["Y", "3a", 0, 0, 0], ["Y", "6c", 0, 0, 0.1393], ["Rh", "6c", 0, 0, 0.3328], ["Ir", "3b", 0, 0, 0.5], ["Ir", "18h", 0.167, 0.833, 0.2513]], "relaxed_in": "r²SCAN", "starting_structure": "a guess, made by putting other elements into another crystal's structure, and relaxing or resizing it with learned potentials"}, "values": {"filled_shells": {"Y 4d": {"electrons_per_atom": 2.0, "centre_eV": -2.85, "lower_mark_eV": -5.5, "upper_mark_eV": -0.7}, "Rh 4d": {"electrons_per_atom": 8.3, "centre_eV": -2.69, "lower_mark_eV": -5.2, "upper_mark_eV": -0.6}, "Ir 5d": {"electrons_per_atom": 7.9, "centre_eV": -3.15, "lower_mark_eV": -5.5, "upper_mark_eV": -0.7}}, "states_at_the_fermi_level_per_eV_per_atom": 0.89, "mean_states_per_eV_per_atom_in_ranges_from_the_fermi_level": {"−1.5 to 0 eV": 1.19, "−0.3 to 0 eV": 0.94, "0 to 0.3 eV": 0.75, "0 to 1.5 eV": 0.66}, "shares_at_the_fermi_level_percent": {"Ir 5d": 65, "Rh 4d": 18, "Y 4d": 9, "the rest": 8}, "states_at_the_fermi_level_per_eV_per_atom_of_its_element": {"Y 4d": 0.32, "Rh 4d": 0.96, "Ir 5d": 0.99}}, "ground_state": {"method": "r²SCAN", "program": "our DFT code", "energy_above_hull_meV_per_atom": 0, "magnetic_order": "none"}, "notes_on_the_results": {"notes": ["Within 1.5 eV of the Fermi level the density of states, per eV and atom and averaged over about 0.1 eV, is highest (1.48) at −0.70 eV. Within 1.5 eV of the Fermi level it is lowest (0.40) at +0.55 eV."]}, "run_times": {"this_property": ["Our DFT code, r²SCAN single point with density of states (12 atoms, 8×8×8 k-mesh, 15×15×15 k-mesh for the density of states): 41 s on 16 vCPUs (AMD EPYC)."]}}